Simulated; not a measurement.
{"material": "P6₃/mmc Ru(10-10) on P-4m2 InGaSb₂(100) [zincblende (110)]", "family": "metals on semiconductors and insulators", "design": {"substrate": "InGaSb2", "film": "Ru", "fit": 1}, "method": "One abrupt interface between two stoichiometric slabs in vacuum, at 0 K, with the film strained to the substrate. Indices are on the axes of each space group's standard setting. Each crystal was relaxed beforehand in r²SCAN+rVV10 in VASP. The learned potential PET-MAD ranked its faces and endings, and with D3 chose the arrangement, and but for magnetic metals and some other magnets set the film's thinning and inner displacements and each slab's far face, which DFT holds as they are. r²SCAN+rVV10 in our DFT code (PAW, 480 eV, dipole correction) relaxed up to 6 Å on each side of the interface, and the same atoms of each slab alone, for up to three pairs of endings. The values are those of the pair with the highest work of separation less the cost of its two cuts, which is the potential's less what the bare slabs gain in DFT. Band edges are those of the unstrained bulk crystals in HSE06, plus any spin–orbit shift from r²SCAN in VASP, lined up by the atoms' potentials in each slab's middle, and followed to the interface along any field there.", "check_against_measurements": {"summary": "The barriers were compared with published measurements on 249 pairs, whatever face was measured and with a pair's two barriers related by its measured gap, and were 0.45 eV off for electrons and 0.53 for holes (root mean square), with the largest misses on wide gaps. Their differences between two substrates under one metal beat predicting none, though for electrons only narrowly without the gaps of over 5 eV, but those between two metals on one substrate didn't: they were 0.44 eV off against 0.38, though 70% of those measured at 0.2 eV or more had the right sign. The works were compared with those of 62 pairs, mostly from liquid drops on ceramics or glass and then raised by 28% (the median by which the solid metals' calculated surface energies exceed their liquids' measured surface tensions), and were 0.76 J/m² too high on average, most of all on nitrides, SiC and diamond, and their differences were worse than predicting none (1.04 against 0.54 J/m²). The dipole is unchecked. Where two metals' barriers were calculated to differ by 0.65 eV or more, the measured difference was typically a third of that, so a ranking of metals is the calculation's, and may not hold in real contacts. The 25 electron barriers that were calculated at 0.6 eV or less, with 1.5 eV or more for holes, were 0.5 eV too low on average. About a fifth of the library was added after this comparison: most of its magnets, ordered alloys and semimetals, every crystal of over 24 atoms, and those with Pr, Nd or a noble gas. Eleven electron barriers with those metals, seven of them Cr's, were then 0.77 eV off, or 0.43 without Cr on BN, which was 2.2 eV too low. Three more were stopped unfinished.", "properties": {"electron barrier": {"bar": "missed, with an error in a change of substrate of 0.63 eV, against a bar of 0.40 and 1.31 for predicting no change", "least_change_taken_as_resolved": "0.65 eV"}, "hole barrier": {"bar": "missed, with an error in a change of substrate of 0.80 eV, against a bar of 0.40 and 1.71 for predicting no change", "least_change_taken_as_resolved": "0.8 eV"}}, "failed": {"a barrier's change between two metals on one substrate": "an error of 0.44 eV, against a bar of 0.40 and 0.38 for predicting no change", "work of separation": "an error in a change of 1.04 J/m², against a bar of 0.45 and 0.54 for predicting no change"}}, "known_limit": "Against measurements of liquid metals on crystals with a gap, this method's works of separation did worse than predicting no change. They are those of ideal, clean faces, and can be many times the measured ones, above all on diamond, SiC and nitrides.", "warnings": ["Under this face, InGaSb₂'s ordered cell has planes with unlike shares of In and Ga, where a random alloy's are alike. So its bare levels and the values belong to this ordering and ending, and needn't be the alloy's.", "InGaSb₂ is a small ordered cell, which stands for a crystal whose mixed atoms are usually disordered. Its gap and band edges may differ from a random one's by a few tenths of an eV.", "Nothing tests how far the two crystals would react in time, or whether this interface could be grown. Other faces, endings or oxygen contents can give very different values."], "caution": "Some of these results are doubtful; see the notes after them.", "substrate": {"formula": "InGaSb2", "space_group": "P-4m2", "lattice_lengths_A": [4.445, 4.445, 6.388], "face": "(100)", "cells_in_the_ending": 1, "outer_planes_before_relaxing": "GaSb, InSb at 2.2 Å", "on_the_relaxed_bare_face": "each element's outermost atom lies at a depth of 0.0 Å for Sb, 0.9 Å for Ga and 2.4 Å for In", "hse06_gap_eV": 0.11, "r2scan_rvv10_gap_without_spin_orbit_coupling_eV": 0.06, "spin_orbit_coupling_included": true, "bare_ionisation_energy_eV": 4.59, "bare_electron_affinity_eV": 4.47}, "film": {"formula": "Ru", "space_group": "P6_3/mmc", "lattice_lengths_A": [2.699, 2.699, 4.267], "face": "(10-10)", "cells_in_the_ending": 1, "outer_planes_before_relaxing": "Ru, Ru at 0.8 Å, Ru at 2.3 Å", "note": "The lattice lengths are the unstrained crystal's, and the bare levels the strained film's.", "bare_work_function_eV": 4.84}, "fit": "7 cells of Ru(10-10) on 3 of InGaSb₂(100), with [0001] along [010], in 85.2 Å² and 130 atoms; the film is strained by +4.2% and +1.4% in the plane and −1.4% along its normal", "values": {"electron_barrier_eV": -0.2, "hole_barrier_eV": 0.32, "work_of_separation_J_per_m2": 2.74, "shortest_distance_across_A": 2.43, "interface_dipole_eV": 0.57}, "standard_errors": {"electron_barrier_eV": 0.2, "hole_barrier_eV": 0.2, "interface_dipole_eV": 0.2}, "definitions": {"electron_barrier_eV": "The substrate's conduction edge less the Fermi level.", "hole_barrier_eV": "The Fermi level less the substrate's valence edge.", "work_of_separation_J_per_m2": "The energy to part the interface into two relaxed slabs, with the film still strained.", "shortest_distance_across_A": "The shortest distance between an atom of the substrate and one of the film.", "interface_dipole_eV": "How far joining raises the film's levels against the substrate's, from where a common vacuum level puts them.", "standard_errors": "Rough allowances for tied endings, a field in a slab, charge in r²SCAN's bands or a semimetal's gap on the k-mesh. They aren't statistical, and leave out the method's own error."}, "search": ["the learned potential PET-MAD, with D3's dispersion, relaxed 32 placings of 2 pairs of endings, and has a work of separation of 2.63 J/m² for this one", "InGaSb₂ ends, before relaxing and in one cell of its face, in GaSb, InSb at 2.2 Å", "Ru ends, before relaxing and in one cell of its face, in Ru, Ru at 0.8 Å, Ru at 2.3 Å", "InGaSb₂'s indices are on its ordered cell's axes, and its (100) is the (110) face of its parent zincblende"], "other_endings": ["in the same DFT with InGaSb₂ ending in InSb, GaSb at 2.2 Å, which ranks 0.16 J/m² behind: electron barrier −0.20 eV, hole barrier 0.31 eV, dipole +0.72 eV and work of separation 2.58 J/m², with a bare ionisation energy of 4.44 eV for InGaSb₂ and Ru–Sb nearest across (its joined cell's furthest atom, of In, moved 1.40 Å; less sure, for charge in r²SCAN's own bands, a negative barrier and a rearranged joined cell)"], "bonding": "shortest distance across 2.43 Å (Ru–Ga, the film's atom first); contacts within 1.17 times their covalent radii and 0.7 Å of both atoms' shortest: Ru–Ga 11.7 per nm² at 2.43–2.75 Å, Ru–Sb 14.1 per nm² at 2.57–3.25 Å", "structure": {"cell_A": [[4.445, 0.0, 0.0], [0.0, 19.165, 0.0], [0.0, 0.0, 44.8]], "symbols": "In Sb Ga Sb In Sb Ga Sb In Sb Ga Sb In Sb Ga Sb In Sb Ga Sb In Sb Ga Sb In Sb Ga Sb In Sb Ga Sb In Sb Ga Sb In Sb Ga Sb In Sb Ga Sb In Sb Ga Sb In Sb Ga Sb In Sb Ga Sb In Sb Ga Sb Ru Ru Ru Ru Ru Ru Ru Ru Ru Ru Ru Ru Ru Ru Ru Ru Ru Ru Ru Ru Ru Ru Ru Ru Ru Ru Ru Ru Ru Ru Ru Ru Ru Ru Ru Ru Ru Ru Ru Ru Ru Ru Ru Ru Ru Ru Ru Ru Ru Ru Ru Ru Ru Ru Ru Ru Ru Ru Ru Ru Ru Ru Ru Ru Ru Ru Ru Ru Ru Ru", "substrate_atoms": 60, "positions_from_the_learned_potential_A": [[4.44, 18.72, 7.28], [2.22, 4.46, 6.53], [2.23, 3.25, 8.91], [0.0, 1.75, 8.97], [0.0, 0.0, 11.19], [2.22, 4.68, 11.19], [2.22, 3.19, 13.41], [0.0, 1.71, 13.41], [0.0, 0.0, 15.64], [2.22, 4.68, 15.64], [2.22, 3.19, 17.86], [0.0, 1.71, 17.86], [0.0, 0.0, 20.08], [2.22, 4.68, 20.08], [2.24, 3.14, 22.25], [0.03, 1.68, 22.33], [0.07, 19.09, 24.53], [2.14, 4.72, 24.4], [2.44, 4.04, 26.91], [4.06, 1.62, 26.79], [4.44, 5.94, 7.28], [2.22, 10.85, 6.53], [2.23, 9.63, 8.91], [0.0, 8.14, 8.97], [0.0, 6.39, 11.19], [2.22, 11.07, 11.19], [2.22, 9.58, 13.41], [0.0, 8.1, 13.41], [0.0, 6.39, 15.64], [2.22, 11.07, 15.64], [2.22, 9.58, 17.86], [0.0, 8.1, 17.86], [0.0, 6.39, 20.08], [2.22, 11.07, 20.08], [2.18, 9.55, 22.24], [4.4, 8.11, 22.3], [4.35, 6.39, 24.5], [2.09, 11.07, 24.41], [2.44, 10.27, 26.89], [3.6, 7.8, 26.88], [4.44, 12.33, 7.28], [2.22, 17.24, 6.53], [2.23, 16.02, 8.91], [0.0, 14.53, 8.97], [0.0, 12.78, 11.19], [2.22, 17.46, 11.19], [2.22, 15.97, 13.41], [0.0, 14.48, 13.41], [0.0, 12.78, 15.64], [2.22, 17.46, 15.64], [2.22, 15.97, 17.86], [0.0, 14.48, 17.86], [0.0, 12.78, 20.08], [2.22, 17.46, 20.08], [2.29, 15.99, 22.32], [0.05, 14.53, 22.31], [4.3, 12.78, 24.47], [2.3, 17.38, 24.62], [3.22, 16.82, 27.11], [3.33, 13.84, 26.97], [3.29, 1.55, 38.27], [1.07, 0.19, 37.65], [3.3, 0.19, 36.14], [1.07, 17.98, 35.39], [3.29, 1.56, 33.8], [1.06, 0.19, 33.08], [3.27, 0.19, 31.54], [1.05, 17.98, 30.77], [3.24, 1.54, 29.29], [1.09, 0.19, 28.53], [3.29, 4.29, 38.27], [1.07, 2.92, 37.65], [3.3, 2.92, 36.14], [1.07, 1.56, 35.39], [3.29, 4.3, 33.8], [1.06, 2.93, 33.07], [3.28, 2.93, 31.51], [1.06, 1.53, 30.77], [3.3, 4.32, 29.27], [1.01, 2.94, 28.56], [3.29, 7.03, 38.27], [1.07, 5.66, 37.65], [3.3, 5.66, 36.14], [1.07, 4.29, 35.39], [3.29, 7.03, 33.8], [1.07, 5.67, 33.08], [3.3, 5.65, 31.55], [1.07, 4.32, 30.77], [3.31, 6.98, 29.3], [1.05, 5.63, 28.52], [3.29, 9.77, 38.27], [1.07, 8.4, 37.65], [3.3, 8.4, 36.14], [1.07, 7.03, 35.39], [3.29, 9.77, 33.8], [1.07, 8.4, 33.07], [3.3, 8.39, 31.51], [1.1, 7.02, 30.76], [3.33, 9.78, 29.25], [1.17, 8.4, 28.46], [3.29, 12.51, 38.27], [1.07, 11.14, 37.65], [3.3, 11.14, 36.14], [1.07, 9.77, 35.39], [3.29, 12.51, 33.8], [1.07, 11.13, 33.07], [3.3, 11.12, 31.51], [1.09, 9.76, 30.74], [3.27, 12.48, 29.25], [0.95, 11.15, 28.57], [3.29, 15.24, 38.27], [1.07, 13.87, 37.65], [3.3, 13.87, 36.14], [1.07, 12.51, 35.39], [3.29, 15.25, 33.8], [1.06, 13.88, 33.06], [3.28, 13.88, 31.5], [1.07, 12.52, 30.77], [3.27, 15.28, 29.24], [1.08, 13.86, 28.51], [3.29, 17.98, 38.27], [1.07, 16.61, 37.65], [3.3, 16.61, 36.14], [1.07, 15.24, 35.39], [3.29, 17.98, 33.8], [1.06, 16.61, 33.07], [3.28, 16.62, 31.51], [1.06, 15.25, 30.73], [3.26, 18.03, 29.28], [1.02, 16.67, 28.51]], "relaxed_positions_A": [[4.44, 18.72, 7.28], [2.22, 4.46, 6.53], [2.23, 3.25, 8.91], [0.0, 1.75, 8.97], [0.0, 0.0, 11.19], [2.22, 4.68, 11.19], [2.22, 3.19, 13.41], [0.0, 1.71, 13.41], [0.0, 0.0, 15.64], [2.22, 4.68, 15.64], [2.22, 3.19, 17.86], [0.0, 1.71, 17.86], [0.0, 0.0, 20.08], [2.22, 4.68, 20.08], [2.26, 3.13, 22.25], [0.05, 1.66, 22.34], [0.1, 19.07, 24.54], [2.22, 4.7, 24.38], [2.36, 4.15, 26.93], [3.99, 1.51, 26.83], [4.44, 5.94, 7.28], [2.22, 10.85, 6.53], [2.23, 9.63, 8.91], [0.0, 8.14, 8.97], [0.0, 6.39, 11.19], [2.22, 11.07, 11.19], [2.22, 9.58, 13.41], [0.0, 8.1, 13.41], [0.0, 6.39, 15.64], [2.22, 11.07, 15.64], [2.22, 9.58, 17.86], [0.0, 8.1, 17.86], [0.0, 6.39, 20.08], [2.22, 11.07, 20.08], [2.21, 9.56, 22.26], [4.44, 8.11, 22.3], [4.43, 6.39, 24.51], [2.18, 11.08, 24.44], [2.47, 10.28, 26.93], [3.6, 7.76, 26.88], [4.44, 12.33, 7.28], [2.22, 17.24, 6.53], [2.23, 16.02, 8.91], [0.0, 14.53, 8.97], [0.0, 12.78, 11.19], [2.22, 17.46, 11.19], [2.22, 15.97, 13.41], [0.0, 14.48, 13.41], [0.0, 12.78, 15.64], [2.22, 17.46, 15.64], [2.22, 15.97, 17.86], [0.0, 14.48, 17.86], [0.0, 12.78, 20.08], [2.22, 17.46, 20.08], [2.32, 16.0, 22.31], [0.09, 14.52, 22.3], [4.38, 12.8, 24.48], [2.33, 17.35, 24.62], [3.19, 16.77, 27.11], [3.31, 13.87, 26.95], [3.26, 1.56, 38.27], [1.05, 0.19, 37.65], [3.27, 0.19, 36.14], [1.04, 17.98, 35.39], [3.26, 1.56, 33.81], [1.04, 0.19, 33.09], [3.28, 0.19, 31.52], [1.02, 17.99, 30.78], [3.21, 1.55, 29.3], [1.12, 0.19, 28.56], [3.26, 4.29, 38.27], [1.05, 2.93, 37.65], [3.27, 2.93, 36.14], [1.04, 1.56, 35.39], [3.26, 4.3, 33.81], [1.04, 2.93, 33.08], [3.24, 2.94, 31.51], [1.03, 1.55, 30.78], [3.29, 4.31, 29.28], [0.96, 2.94, 28.55], [3.26, 7.03, 38.27], [1.05, 5.66, 37.65], [3.27, 5.66, 36.14], [1.04, 4.3, 35.39], [3.26, 7.03, 33.81], [1.04, 5.67, 33.09], [3.25, 5.65, 31.54], [1.06, 4.32, 30.79], [3.28, 7.01, 29.32], [0.98, 5.64, 28.54], [3.26, 9.77, 38.27], [1.05, 8.4, 37.65], [3.27, 8.4, 36.14], [1.04, 7.03, 35.39], [3.26, 9.77, 33.81], [1.04, 8.4, 33.08], [3.3, 8.39, 31.51], [1.07, 7.02, 30.78], [3.32, 9.76, 29.28], [1.17, 8.41, 28.47], [3.26, 12.51, 38.27], [1.05, 11.14, 37.65], [3.27, 11.14, 36.14], [1.04, 9.77, 35.39], [3.26, 12.51, 33.81], [1.05, 11.14, 33.07], [3.24, 11.12, 31.51], [1.06, 9.76, 30.76], [3.27, 12.49, 29.25], [0.92, 11.14, 28.59], [3.26, 15.25, 38.27], [1.05, 13.88, 37.65], [3.27, 13.88, 36.14], [1.04, 12.51, 35.39], [3.26, 15.25, 33.81], [1.04, 13.88, 33.07], [3.28, 13.88, 31.49], [1.07, 12.51, 30.77], [3.26, 15.26, 29.25], [1.07, 13.85, 28.52], [3.26, 17.98, 38.27], [1.05, 16.61, 37.65], [3.27, 16.61, 36.14], [1.04, 15.25, 35.39], [3.26, 17.99, 33.81], [1.04, 16.61, 33.07], [3.24, 16.62, 31.5], [1.04, 15.25, 30.74], [3.25, 18.02, 29.27], [1.0, 16.67, 28.54]], "largest_force_eV_per_A": 0.06}, "notes_on_the_results": {"warnings": ["r²SCAN inverts InGaSb₂'s bands, at least with spin–orbit coupling, so its shifts are those of its p and s levels at Γ, which were told apart once beforehand. Its edges are less sure for that.", "The Fermi level has reached r²SCAN's own conduction band, whose carriers hold it back, so the barriers are less sure. The edges are read just behind the relaxed atoms.", "A negative barrier's size isn't reliable, since the edges were corrected after the charge had settled, and the k-mesh misses the band's extremum. It means that there is little or no barrier, and that the other is about the gap.", "The joined cell has rearranged, moving an atom of Ga in InGaSb₂ by 1.3 Å, and another search could end elsewhere."]}, "run_times": ["structure search with the learned potential PET-MAD and D3 (130 atoms): 259 s on 16 vCPUs (AMD EPYC).", "r²SCAN+rVV10 potentials and edges of a bulk crystal in our DFT code (4 atoms): 4 s on 16 vCPUs (AMD EPYC).", "HSE06 band edges of a bulk crystal in our DFT code (4 atoms): 6 s on 16 vCPUs (AMD EPYC).", "r²SCAN+rVV10 relaxation of a slab in our DFT code, 5 runs (60 to 130 atoms): 81 to 978 s each on 16 vCPUs (AMD EPYC, Intel Xeon).", "r²SCAN+rVV10 single point of a slab in our DFT code, 2 runs (130 atoms): 181 to 191 s each on 60 vCPUs (Intel Xeon).", "r²SCAN+rVV10 single point of a slab in our DFT code, 3 runs (60 to 70 atoms): 72 to 113 s each on 16 vCPUs (AMD EPYC)."]}